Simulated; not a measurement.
{"property": "local vibrational modes of a defect", "host": "polar orthorhombic HfO₂", "formula": "HfO2", "defect": "C on a site of O paired with a vacancy of O", "symbol": "C_O–v_O", "charge": "-2", "space_group_of_the_host": "Pca2_1", "series": ["Local modes of C on a site of O paired with another defect, in polar orthorhombic HfO₂", "Local modes of C_O–v_O in polar orthorhombic HfO₂, by charge", "Local modes of C_O–v_O(-2) across hosts"], "method": "Every value is calculated by DFT, and not measured, in the plane-wave PAW program VASP 6.6.1, and is in the meta-GGA r²SCAN unless it's under another method's name. The cell has 96 sites, on the lattice of r²SCAN in our DFT code, with one mean-value k-point, a cutoff of 500 eV and the PAW files C_GW_new, Hf_sv_GW and O_GW_new. Its charge has a uniform background, and its forces no correction for that. Each run began with a rough one in PBEsol, from neutral atoms, whose mismatch in charge can set off a BRMIX warning there. The form and spin that it starts from were the lowest at this charge in HSE06, in a search of many sites, shapes and spins in our DFT code, on an earlier build, in which this charge is stable for some Fermi levels. That leaves out states whose carrier spreads into the host's bands. Such a search misses a lower form in about 4% of cases. r²SCAN relaxed that start, and moved the light atom (C#1) by ±0.02 Å along three axes. The other force constants began as the perfect supercell's in r²SCAN, with guessed springs for new bonds. Those that a local mode needs were then calculated, by further moves along it, until at least 95% of it lay along calculated moves. That analysis is by our own code. To compare methods, the screened hybrid HSE06 and the GGAs PBEsol and RPBE were each set to relax the defect in that cell, and to move it there along the highest of those modes, up to three (only the highest of a degenerate set), allowing for a small change in their shape. All keep that one lattice. Each method's own would change its values. There is no dispersion term, spin–orbit coupling, temperature or zero-point expansion of the lattice.", "lab_check": "For modes of heavier atoms, r²SCAN passed a check against 45 measured lines in semiconductors, with none in an oxide. It found no mode for one. Its harmonic values of the rest were 2.0% off on average and 9% at worst, and its changes between defects in one host were 8% off, with the right sign in 269 of the 270 that were over 3%. HSE06 was about 2% off, and PBEsol and RPBE 3 to 4% too low. Over both H and heavier atoms, 45 isotope shifts were 4.6% off. Most of the measured lines were read in abstracts, reviews and tables, and no mode in a gap of the host's bands was among them.", "known_error": "In 95 defects in oxides, nitrides and other crystals with wide gaps, a cell of about twice this size changed local modes by 0.5% on average and 2.6% at most, but for one that relaxed otherwise. A 2×2×2 k-mesh changed those of about 120 defects by 0.2% on average and 3% at most. Harder PAW files at 950 eV changed 115 defects' modes by 0.5% on average and 7% at most. Moving every atom changed three defects' by at most 0.2%. A mode near a band's edge can count as local in one cell and not in another, and one can be missed if it's weakly localised, above all in a gap, or if it lies mostly on a displaced neighbour. Under 1,000 cm⁻¹ HSE06's values, which come from its forces, are now and then rough. ", "definitions": "A local mode here lies outside the perfect crystal's phonon bands (over 1% above their top, or in a gap and 2.5% clear of them), and has at least 30% of its kinetic energy on the light atoms and their neighbours. The defect's other atoms may have modes of their own, which are given apart, and only where they were calculated and lie over 2% above the bands. The point group is that of the atoms within about 3 Å of the defect, to 0.05 Å. Modes that it makes degenerate are given as one, at their mean, since the cell's shape and its k-points can split them, and can lower the point group too. Wavenumbers are harmonic unless they're called anharmonic, and are for each element's commonest isotope. Whether a mode shows in infrared absorption or Raman scattering isn't calculated. A light atom's force constants and own wavenumbers are with every other atom held, along its three principal axes, and aren't lines of a spectrum. Its quartiles are those of the wavenumbers among which its kinetic energy along that axis is shared once all atoms move. Inside the host's bands these are rough, since they rest mostly on the perfect crystal's force constants, and are no sharp lines. A small v is a vacancy.", "structure_in_r²SCAN": {"shape": "One C lies on a 4-fold site of O, with 4 Hf at 2.09 to 2.16 Å and 2 O at 2.63 to 2.70 Å. A 4-fold site of O is empty, 2.43 Å from the C.", "point_group": "C1", "atoms_Å": {"C#1": "0.000 0.000 0.000", "Hf#2": "-1.047 1.372 1.172", "Hf#3": "1.509 -0.891 1.157", "Hf#4": "-1.373 -0.896 -1.315", "Hf#5": "1.130 1.313 -1.284"}, "largest_force_left_eV/Å": 0.008}, "electrons_in_r²SCAN": {"net_spin_μB": 0, "least_gap_within_one_spin_at_the_k_point_eV": 1.94, "energies_of_other_net_spins_above_it_unrelaxed_eV": {"2 μB": 1.45}}, "top_of_the_host's_phonon_bands_in_r²SCAN": "786 cm⁻¹, from the force constants of a perfect cell of 144 sites. Those lack the long-range field of the longest longitudinal optical waves, which may lie higher, or in a gap. Without that field a gap among the optical bands can also close, and a mode in it then isn't listed.", "local_modes": [{"r²SCAN_wavenumber_cm⁻¹": 833, "degeneracy": 1, "lies": "6% above the host's phonon bands, but so near them that the longest longitudinal optical waves, which the cell lacks, may reach it", "shares_of_its_kinetic_energy": {"C#1": 0.79}, "moves_for_a_longest_of_1": {"C#1": "0.82 0.11 0.56"}, "changes_of_bonds_with_those_moves": {"C#1–Hf#3": -0.87, "C#1–Hf#4": 0.95, "C#1–Hf#5": -0.17}, "isotopes_in_r²SCAN": [{"change": "¹³C in place of ¹²C at C#1", "wavenumber_cm⁻¹": 808, "shift_cm⁻¹": -25.0}], "by_method_cm⁻¹": {"r²SCAN": 833, "HSE06": 836, "PBEsol": 811, "RPBE": 835}, "methods'_range_as_%_of_their_mean": 3.0}], "light_atoms_in_r²SCAN": [{"atom": "C#1", "neighbours_Å": {"Hf#2": 2.086, "Hf#3": 2.1, "Hf#4": 2.102, "Hf#5": 2.157}, "principal_axes": [{"axis": "-0.84 -0.05 -0.54", "force_constant_eV/Å²": 27.1, "own_wavenumber_cm⁻¹": 784, "quartiles_cm⁻¹": [830, 830, 830]}, {"axis": "-0.41 0.72 0.56", "force_constant_eV/Å²": 22.2, "own_wavenumber_cm⁻¹": 710, "quartiles_cm⁻¹": [640, 770, 780]}, {"axis": "0.36 0.69 -0.63", "force_constant_eV/Å²": 18.1, "own_wavenumber_cm⁻¹": 640, "quartiles_cm⁻¹": [550, 620, 760]}]}], "bonds_by_method_Å": {"mean from C#1 to Hf#2, Hf#3, Hf#4 and Hf#5": {"r²SCAN": 2.111, "HSE06": 2.107, "PBEsol": 2.112, "RPBE": 2.108}}, "host_crystal": {"primitive_cell_Å": ["0.0000 5.0301 0.0000", "0.0000 0.0000 5.0588", "5.2461 0.0000 0.0000"], "supercell_matrices": {"96 sites": [[0, 0, 2], [1, 2, 0], [-2, 0, 1]]}}, "run_times": ["r²SCAN relaxation, force constants and local modes, in VASP, in the small cell (95 atoms): 2,100 s on 16 vCPUs (Intel Xeon).", "HSE06 relaxation and displacements, in VASP, in the small cell (95 atoms): 3,526 s on 32 vCPUs (AMD EPYC).", "PBEsol relaxation and displacements, in VASP, in the small cell (95 atoms): 615 s on 16 vCPUs (AMD EPYC).", "RPBE relaxation and displacements, in VASP, in the small cell (95 atoms): 766 s on 16 vCPUs (AMD EPYC).", "r²SCAN single point at another spin, in VASP, in the small cell (95 atoms): 270 s on 32 vCPUs (Intel Xeon)."]}